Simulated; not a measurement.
{"formula": "Ru4Al13", "space_group": "C2/m", "property": "orbital make-up of the electronic states", "method": {"name": "r²SCAN, with Löwdin's projections of the states", "program": "our DFT code", "known_error": "In our tests on 61 crystals, our DFT code and VASP agreed within 0.05 eV on a centre and 1 point on a share nine times in ten, but another choice of orbitals often changes a share by 10 to 60% of itself, and typically moves a centre by 0.1 eV, or by 0.3 for an early metal's d and 0.7 for a metal's p."}, "notes": ["Our DFT code projects the states on free atoms' orbitals, made orthogonal by Löwdin's method, and our own script averages over energy, so counts and shares are approximate.", "A shell's centre is the mean energy of the middle 80% of its filled states, over all its element's atoms, and its marks are the means around their 10% and 90% points. Its count includes its share of the bonds, so a formally empty shell has one too.", "Energies are from the Fermi level, and states are counted down to −12 eV, or −17 for Al 3p. A shell may have gaps between its marks, so its centre is a mean and needn't be a level. Weight in a distant band can pull a mark far out, and the centre too.", "Densities of states are of both spins, and are converged to about 5%, except beside narrow peaks and in dips. Those at the Fermi level are averaged over about 0.1 eV, so beside a steep edge they take in its tail.", "The rest of the states lies in shells that aren't named, such as most elements' outer s, or in no orbital, as between the atoms. Most metals' empty p shells aren't projected on, so their neighbours' counts and shares take in part of that weight.", "The remaining notes are on the crystal's structure and ground state.", "A crystal with this formula and space group has been made, but this one began from another, predicted structure, and needn't have the same arrangement of atoms."], "values": {"filled_shells": {"Ru 4d": {"electrons_per_atom": 7.7, "centre_eV": -2.72, "lower_mark_eV": -5.1, "upper_mark_eV": -1.0}, "Al 3p": {"electrons_per_atom": 2.1, "centre_eV": -3.98, "lower_mark_eV": -8.1, "upper_mark_eV": -0.9}}, "states_at_the_fermi_level_per_eV_per_atom": 0.26, "mean_states_per_eV_per_atom_in_ranges_from_the_fermi_level": {"−1.5 to 0 eV": 0.44, "−0.3 to 0 eV": 0.3, "0 to 0.3 eV": 0.19, "0 to 1.5 eV": 0.18}, "shares_at_the_fermi_level_percent": {"Al 3p": 51, "Ru 4d": 36, "the rest": 13}, "states_at_the_fermi_level_per_eV_per_atom_of_its_element": {"Ru 4d": 0.41, "Al 3p": 0.17}}, "structure": {"cell": {"a": 17.539, "b": 4.177, "c": 7.837, "beta": 116.2}, "sites": [["Ru", "4i", 0.205, 0, 0.7082], ["Ru", "4i", 0.4896, 0, 0.192], ["Al", "2a", 0, 0, 0], ["Al", "4i", 0.0868, 0, 0.7947], ["Al", "4i", 0.0895, 0, 0.3657], ["Al", "4i", 0.2424, 0, 0.3827], ["Al", "4i", 0.2966, 0, 0.0812], ["Al", "4i", 0.3701, 0, 0.839], ["Al", "4i", 0.4149, 0, 0.4334]], "relaxed_in": "r²SCAN", "starting_structure": "a guess, made by putting other elements into another crystal's structure, and relaxing or resizing it with learned potentials"}, "ground_state": {"method": "r²SCAN", "program": "our DFT code", "energy_above_hull_meV_per_atom": 0, "magnetic_order": "none"}, "notes_on_the_results": {"notes": ["Within 1.5 eV of the Fermi level the density of states, per eV and atom and averaged over about 0.1 eV, is highest (0.59) at the lower end of that range. Within 1.5 eV of the Fermi level it is lowest (0.12) at +0.70 eV."]}, "run_times": {"this_property": ["Our DFT code, r²SCAN single point with density of states (17 atoms, 405 k-points, 2,560-point k-mesh for the density of states): 80 s on 16 vCPUs (AMD EPYC)."]}}